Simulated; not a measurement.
{"series": "Pairs of O on a site of N with a defect on a site of Ga in wurtzite GaN, at the charge -1", "what_changes": "the partner", "about": "These values are gathered from the members' own records, and the series may have further members that aren't given here. A pair of members is compared in the methods that have both. The methods disagree on it if two put it in opposite orders, each by more than any stated margin, and it's otherwise too close to tell if one is within that margin. Signs are counted likewise. A percentage is null where the mean size is within the margin. Agreement between methods doesn't show that they're right.", "quantities": [{"quantity": "the relaxation volume with the Fermi level tied to the valence band's edge, in Å³", "methods_and_checks": ["Plane-wave PAW DFT, from supercells' stresses, with each method on its own lattice. Against measurements, and as a share of their mean size, HSE06 missed the volumes of 12 dopants in Si, Ge, GaAs and diamond by 20% on average, the pressure shifts of 16 levels in Si, Ge, GaAs and InP by 19%, and the traceless dipoles of 6 defects in Si and diamond by 26%, with every clear sign right. Most of those levels' shifts are largely the band's own. No other host was checked, and so no oxide or nitride."], "members": [{"member": "Li on a site of Ga", "HSE06": 0.4, "DD-r²SCAN": 0.3, "r²SCAN": 0.0, "HSEsol": 0.2}, {"member": "a vacancy of Ga", "HSE06": 2.3, "DD-r²SCAN": 1.9, "r²SCAN": 1.2}], "agreement": {"margin": 0.7, "all methods": {"on_each_member's_sign": {"agree": 1, "disagree": 0, "too_close_to_tell": 1}, "on_each_pair's_order": {"agree": 1, "disagree": 0}}, "DD-r²SCAN against HSE06": {"on_each_member's_sign": {"agree": 1, "disagree": 0, "too_close_to_tell": 1}, "on_each_pair's_order": {"agree": 1, "disagree": 0}, "mean_difference": -0.25, "mean_absolute_difference_as_percent_of_the_mean_size": 18.5, "mean_absolute_difference_in_changes_between_members_as_percent_of_their_mean_size": 15.8}, "r²SCAN against HSE06": {"on_each_member's_sign": {"agree": 1, "disagree": 0, "too_close_to_tell": 1}, "on_each_pair's_order": {"agree": 1, "disagree": 0}, "mean_difference": -0.75, "mean_absolute_difference_as_percent_of_the_mean_size": 55.6, "mean_absolute_difference_in_changes_between_members_as_percent_of_their_mean_size": 36.8}}}]}